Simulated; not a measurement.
{"formula": "La4SiTe3", "space_group": "P2/c", "property": "plasma frequency and Fermi velocity", "method": {"name": "r²SCAN+rVV10", "program": "The DFT code and BoltzTraP2 26.3.1", "known_error": "In our tests on 28 metals, its plasma frequencies missed the measured ones by 13% in the median and were mostly too high, most of all in the magnets Fe and FeSn, at 1.7 and 2.6 times the measured."}, "notes": ["BoltzTraP2 interpolated the bands from 6344 irreducible k-points. The sums over the Fermi surface are at 300 K, without spin–orbit coupling. The plasma frequency is Drude's, unscreened. All electrons are taken to have one mean free path λ, which isn't calculated. Correlations that make electrons heavier are left out."], "values": {"plasma_frequency_eV": 3.0, "rms_fermi_velocity_1e5_m_per_s": 5.1, "resistivity_times_mean_free_path_1e-16_ohm_m2": 29.5, "lowest_plasma_frequency_eV": 2.59, "highest_plasma_frequency_eV": 3.43, "resistivity_times_mean_free_path_along_best_axis_1e-16_ohm_m2": 23.8, "resistivity_times_mean_free_path_along_worst_axis_1e-16_ohm_m2": 37.6}, "structure": {"cell": {"a": 7.911, "b": 9.084, "c": 7.812, "beta": 109.37}, "sites": [["La", "4g", 0.2275, 0.1134, 0.0007], ["La", "4g", 0.2371, 0.3579, 0.4846], ["Si", "2e", 0, 0.1255, 0.25], ["Te", "2e", 0, 0.623, 0.25], ["Te", "2f", 0.5, 0.3782, 0.25], ["Te", "2f", 0.5, 0.8747, 0.25]], "relaxed_in": "r²SCAN+rVV10", "starting_structure": "a guess, made by putting other elements into another crystal's structure, and relaxing or resizing it with learned potentials"}, "ground_state": {"method": "r²SCAN+rVV10", "program": "dft", "energy_above_hull_meV_per_atom": 1, "magnetic_order": "none"}, "notes_on_the_results": {"notes": ["The plasma frequency is 3.43 eV at 8° from c, 2.92 at 8° from the normal to the bc plane and 2.59 along b, with a root mean square of 3.00. On their own k-mesh, these sums have 0.44 states per eV and atom at the Fermi level.", "The resistivity times λ is 23.8 × 10⁻¹⁶ Ω m² at 7° from c, 30.2 at 7° from the normal to the bc plane and 37.6 along b, with a harmonic mean of 29.5."]}, "run_times": {"this_property": ["r²SCAN+rVV10 single point with band energies, 16 runs (16 atoms, 90 k-points): from 25 s (bands at 50 k-points) to 3.7 min (bands at 1,269 k-points) on 16 vCPUs (AMD EPYC), summing to 30 min.", "BoltzTraP2, band interpolation and Boltzmann transport, 5 runs (16 atoms, 6 bands): from 2 s (50 irreducible k-points) to 20 s (2,212 irreducible k-points) on 4 vCPUs (Intel Xeon), summing to 30 s.", "BoltzTraP2, band interpolation and Boltzmann transport (16 atoms, 6 bands, 6,344 irreducible k-points): 3.1 min on 32 vCPUs (AMD EPYC).", "Together these used 9.6 vCPU-hours."]}}